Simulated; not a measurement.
{"reaction": "MoH2(EtCp)2 + H → MoH(EtCp)2 + H2", "what": "Abstraction in the gas: H takes H from Mo.", "abbreviations": {"EtCp": "ethylcyclopentadienyl, C7H9"}, "about": "One reaction of two uncharged molecules in the gas. The first is a precursor for atomic layer or chemical vapour deposition, a fragment of one or the product of its earlier exchanges, and the other a co-reactant, etchant, by-product or radical that it may meet. Such reactions run where doses overlap, and are only analogues of those on a surface. The reaction was listed by rule, so the same pair may react faster in another way, and its molecules may never have been made. Each is taken as a monomer, though some, such as BH3 and many of Al's, dimerise. Formulas show which atoms are joined, and no multiple bonds.", "method": {"program": "PySCF 2.15.1, in Gaussian basis sets with density fitting. Elements beyond Kr have scalar-relativistic core potentials, and lighter ones no relativity.", "search": "The learned potential OrbMol-v2 searched each molecule's shapes, conformers and spins. It sought the path from random guesses with the bonds half made, and by drawing the free molecules together, and followed each saddle down on both sides. Isomers of one complex are taken to interconvert freely.", "structures": "The lowest few forms of each molecule and the lowest path's saddles were relaxed in ωB97X-D3(BJ), in def2-TZVP with def2-SVP on C and H. So were that path's intermediates, and the reactants' complex and the deepest one where the potential binds them by over 34 kJ/mol, in one whole spin. That functional also gave the harmonic vibrations (by finite differences), the dipoles, the Mayer bond orders and the Hirshfeld charges, whose free atoms are spherical, spin-restricted Hartree–Fock ones.", "energies": "Single points on those structures in def2-TZVPD, with no counterpoise correction. ωB97M-V is the main method, and each molecule has the spin that is lowest in it. Open shells are unrestricted, and so is a singlet saddle, pair's complex or molecule with a partly filled d shell, where ωB97X-D3(BJ) finds that lower. Those states were tested for stability only in that functional, from which the others start. The d⁰ molecules of Cr, Ru and Os were tested too, unless a doubt says otherwise, but are taken as open shells only where all four functionals prefer that by 8 kJ/mol or more, since exact exchange favours it. Other singlet molecules are restricted and untested. r²SCAN has no exact exchange, and usually puts barriers too low. Spin–orbit coupling is left out, but for the levels of free O, OH and halogen atoms, which are from separate first-order PBE0 runs in our DFT code.", "thermal_terms": "Ideal gases at 1 bar, of rigid rotors with unscaled harmonic vibrations, each in one conformer. The entropy of modes under about 100 cm⁻¹ is damped by Grimme's formula. All the methods share these terms.", "rates": "Transition-state theory from the free reactants over each saddle, with Eckart's tunnelling. That is in series with their meeting, as hard spheres 5 Å across, and with the products' parting, by detailed balance with such a meeting (or for a single product, with its falling apart at kT/h). They're forward rates, in the limit of high pressure, with any complex in a steady state. An error of 10 kJ/mol changes one eightfold at 300 °C. The shared entropies' error can be tenfold too, and isn't in the spread."}, "known_errors": ["Against measurements on small molecules, ωB97M-V missed three of our five marks. Its reaction enthalpies are off by 7 kJ/mol on average (8%) in 27 cases with no transition metal, which passed, and by 20 (24%) in 14 with one, which missed. Its 16 rates of abstraction are off threefold on average, which passed. Its 12 other rates are off twentyfold, and their changes between like cases by 106%, which missed. The worst are its only two of transition metals: Ti(NMe2)4 with NH3 is ten million times too slow, for no known reason, and Fe(CO)4 with H2, which changes spin, 20,000 times too fast. Its 20 activation energies are off by 7 kJ/mol (42%), which missed. In that order CCSD(T), which lacks that Ti case, is off by 6%, 16%, elevenfold, eightfold and 21%. Four more cases have no calculated rate. Nearly all the rates are of silanes and germanes, and none is of Mo, W, Ru, Rh or Ir, nor of an exchange between centres, a silylation, an addition to an oxo or a transfer of O.", "In 47 random cases with a rate, most of them small, a separate search from other random starts gave one over ten times higher in 1 (2%), by 300,000 times, and over ten times lower in 2.", "DFT refines only the potential's lowest saddle for a stage, unless that fails. "], "molecules": {"MoH2(EtCp)2": {"spin": "singlet", "reacting_bonds": ["Mo–H 1.67 Å, order 0.84"], "charges_e": ["Mo +0.35"], "dipole_D": 0.99, "symmetry_number": 1}, "H": {"spin": "doublet", "dipole_D": 0.0, "symmetry_number": 1}, "MoH(EtCp)2": {"spin": "doublet", "charges_e": ["Mo +0.36"], "dipole_D": 0.25, "symmetry_number": 1}, "H2": {"spin": "singlet", "reacting_bonds": ["H–H 0.76 Å, order 1.00"], "dipole_D": 0.0, "symmetry_number": 2}}, "reaction_enthalpy_at_298_K_kJ_mol": {"ωB97M-V": -155.4, "PW6B95-D3(BJ)": -153.1, "PBE0-D3(BJ)": -144.5, "r²SCAN-D4": -149.3, "range": "10.9 kJ/mol, 7% of their mean size", "signs": "agree"}, "of_which_zero_point_kJ_mol": 1.1, "reaction_entropy_at_298_K_J_mol_K": 18.6, "ωB97M-V_reaction_free_energy_at_1_bar_kJ_mol": {"100 °C": -162.3, "200 °C": -164.0, "300 °C": -165.7, "400 °C": -167.3}, "paths": [{"whole_spin": "doublet", "tries": 88, "path": "The lowest found. A lower one may exist.", "stages": [{"no_barrier": "On the potential the free reactants can fall together into the products' complex with no barrier. ωB97X-D3(BJ) single points at 17 places on that approach, from +8 to -137 kJ/mol over those molecules in their lowest spins, show none over 4 kJ/mol, though one between two of them wouldn't show, and that functional and basis tend to bind more than ωB97M-V does."}], "lowest_complexes_found": [{"what": "the products' complex", "enthalpy_over_the_free_reactants_at_298_K_kJ_mol": {"ωB97M-V": -156.9, "PW6B95-D3(BJ)": -155.1, "PBE0-D3(BJ)": -146.6, "r²SCAN-D4": -149.9, "range": "10.3 kJ/mol, 7% of their mean size", "signs": "agree"}, "entropy_at_298_K_J_mol_K": -55.9, "parting": ["Mo–H 4.10 Å, order 0.02"], "forming": ["H–H 0.76 Å, order 0.97"], "charge_on_the_first_reactants_atoms_e": -0.01, "spin_on_them": 0.99}]}], "rates": {"no_saddle": "The methods enter only by the reaction's free energy, so their agreement says nothing of the rate's error.", "°C": [100, 200, 300, 400], "log10_rate_constant_cm3_per_molecule_and_s": {"hard spheres": [-8.7, -8.6, -8.6, -8.5]}, "ωB97M-V_log10_chance_per_collision": [0.0, 0.0, 0.0, 0.0], "ωB97M-V_limited_at_300_°C_by": "the reactants' meeting, so this is only a ceiling, and the need to line up can make the real rate far lower"}, "run_times": ["search over shapes, conformers and spins, with the learned potential OrbMol-v2, 2 runs (34 to 35 atoms): 283 to 344 s each on 16 vCPUs (Intel Xeon).", "ωB97X-D3(BJ) relaxations and vibrations, and single points in four functionals, in PySCF, 2 runs (34 to 35 atoms): 4,807 to 12,115 s each on 16 vCPUs (AMD EPYC).", "ωB97X-D3(BJ) relaxations and vibrations, and single points in four functionals, in PySCF, 2 runs (1 to 2 atoms): 3 to 8 s each on 4 vCPUs (AMD EPYC).", "search over shapes, conformers and spins, with the learned potential OrbMol-v2 (2 atoms): 12 s on 4 vCPUs (Intel Xeon).", "search for a reaction's path, with the learned potential OrbMol-v2 (36 atoms): 1,952 s on 16 vCPUs (AMD EPYC).", "ωB97X-D3(BJ) single points along a path, in PySCF (36 atoms): 2,618 s on 16 vCPUs (AMD EPYC).", "ωB97X-D3(BJ) relaxation of a complex, its vibrations, and single points in four functionals, in PySCF (36 atoms): 17,577 s on 16 vCPUs (Intel Xeon)."]}